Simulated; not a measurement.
{"formula": "K4Os2O9", "space_group": "C2", "property": "altermagnetism and spin splitting", "method": {"name": "r²SCAN", "program": "dft", "known_error": "Its classing of a given order agreed with a second analysis for all 137 antiferromagnets in our tests, so it is as sure as the calculated order and structure."}, "notes": ["The values leave out spin–orbit coupling.", "The remaining notes are on the crystal's structure and ground state.", "The magnetic orders were compared without spin–orbit coupling, which is strong on Os, and can change which is lowest.", "r²SCAN can choose the wrong magnetic order, or give one to a crystal that really has none."], "caution": "The crystal's structure or ground state is in some doubt; see the notes after the results.", "values": {"is_altermagnet": false, "largest_spin_moment_within_a_sphere_μB": 0.35, "best_other_order_less_best_altermagnet_meV_per_magnetic_atom": -1.4}, "structure": {"cell": {"a": 10.4, "b": 6.053, "c": 16.177, "beta": 91.56}, "sites": [["K", "2a", 0, 0, 0], ["K", "2b", 0, 0.0207, 0.5], ["K", "4c", 0.0045, 0.0216, 0.2501], ["K", "4c", 0.1657, 0.5199, 0.6318], ["K", "4c", 0.1661, 0.5049, 0.8663], ["Os", "4c", 0.1668, 0.5122, 0.1592], ["Os", "4c", 0.1709, 0.5215, 0.3412], ["O", "4c", 0.0335, 0.5057, 0.2603], ["O", "4c", 0.0795, 0.2915, 0.1091], ["O", "4c", 0.1044, 0.2917, 0.396], ["O", "4c", 0.0602, 0.7247, 0.1218], ["O", "4c", 0.1204, 0.7481, 0.3989], ["O", "4c", 0.1677, 0.9706, 0.6229], ["O", "4c", 0.1981, 0.0444, 0.9014], ["O", "4c", 0.23, 0.3081, 0.2411], ["O", "4c", 0.2351, 0.712, 0.2491]], "relaxed_in": "r²SCAN", "starting_structure": "a guess, made by putting other elements into another crystal's structure, and relaxing or resizing it with learned potentials"}, "ground_state": {"method": "r²SCAN", "program": "dft", "energy_above_hull_meV_per_atom": 6, "magnetic_order": "antiferromagnetic"}, "notes_on_the_results": {"notes": ["In the calculated order, spins are parallel out to 2.94 Å, and opposed in half of the Os1–Os1 pairs at 6.02 Å and in half of the Os2–Os2 pairs at 6.02 Å. An element's sites are numbered as they come in the structure. The real crystal's pattern can be another.", "It isn't an altermagnet, since a translation takes one spin's atoms to the other's, which makes the two spins' bands the same at every k-point. Of the orders that were searched, the best altermagnet lies 1.4 meV per Os higher. That compares the best order of each sort on the structure and k-points of the search's rougher runs, and so leaves out what each gains by relaxing.", "The remaining notes are on the crystal's structure and ground state.", "Without a U, the gap in r²SCAN of a compound with moments on an open d shell can be several times too narrow."]}}